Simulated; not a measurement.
{"material": "P4₂/mnm MoO₂(100) on F-43m CdSe(110)", "family": "metals on semiconductors and insulators", "design": {"substrate": "CdSe F-43m", "film": "MoO2 P4_2/mnm", "fit": 1}, "method": "One abrupt interface between two stoichiometric slabs in vacuum, at 0 K, with the film strained to the substrate. Indices are on the axes of each space group's standard setting. Each crystal was relaxed beforehand in r²SCAN+rVV10 in VASP. The learned potential PET-MAD ranked its faces and endings, and with D3 chose the arrangement, and but for magnetic metals and some other magnets set the film's thinning and inner displacements and each slab's far face, which DFT holds as they are. r²SCAN+rVV10 in our DFT code (PAW, 480 eV, dipole correction) relaxed up to 6 Å on each side of the interface, and the same atoms of each slab alone, for up to three pairs of endings. The values are those of the pair with the highest work of separation less the cost of its two cuts, which is the potential's less what the bare slabs gain in DFT. Band edges are those of the unstrained bulk crystals in HSE06, plus any spin–orbit shift from r²SCAN in VASP, lined up by the atoms' potentials in each slab's middle, and followed to the interface along any field there.", "check_against_measurements": {"summary": "The barriers were compared with published measurements on 249 pairs, whatever face was measured and with a pair's two barriers related by its measured gap, and were 0.45 eV off for electrons and 0.53 for holes (root mean square), with the largest misses on wide gaps. Their differences between two substrates under one metal beat predicting none, though for electrons only narrowly without the gaps of over 5 eV, but those between two metals on one substrate didn't: they were 0.44 eV off against 0.38, though 70% of those measured at 0.2 eV or more had the right sign. The works were compared with those of 62 pairs, mostly from liquid drops on ceramics or glass and then raised by 28% (the median by which the solid metals' calculated surface energies exceed their liquids' measured surface tensions), and were 0.76 J/m² too high on average, most of all on nitrides, SiC and diamond, and their differences were worse than predicting none (1.04 against 0.54 J/m²). The dipole is unchecked. Where two metals' barriers were calculated to differ by 0.65 eV or more, the measured difference was typically a third of that, so a ranking of metals is the calculation's, and may not hold in real contacts. The 25 electron barriers that were calculated at 0.6 eV or less, with 1.5 eV or more for holes, were 0.5 eV too low on average. About a fifth of the library was added after this comparison: most of its magnets, ordered alloys and semimetals, every crystal of over 24 atoms, and those with Pr, Nd or a noble gas. Eleven electron barriers with those metals, seven of them Cr's, were then 0.77 eV off, or 0.43 without Cr on BN, which was 2.2 eV too low. Three more were stopped unfinished.", "properties": {"electron barrier": {"bar": "missed, with an error in a change of substrate of 0.63 eV, against a bar of 0.40 and 1.31 for predicting no change", "least_change_taken_as_resolved": "0.65 eV"}, "hole barrier": {"bar": "missed, with an error in a change of substrate of 0.80 eV, against a bar of 0.40 and 1.71 for predicting no change", "least_change_taken_as_resolved": "0.8 eV"}}, "failed": {"a barrier's change between two metals on one substrate": "an error of 0.44 eV, against a bar of 0.40 and 0.38 for predicting no change", "work of separation": "an error in a change of 1.04 J/m², against a bar of 0.45 and 0.54 for predicting no change"}}, "known_limit": "Against measurements of liquid metals on crystals with a gap, this method's works of separation did worse than predicting no change. They are those of ideal, clean faces, and can be many times the measured ones, above all on diamond, SiC and nitrides. Our DFT code often warns that a k-mesh, which is shifted off Γ, lacks the crystal's symmetry. For 107 bulk crystals with that warning, the HSE06 gaps were within 0.1 eV of VASP's. Its effect on the slabs is untested.", "warnings": ["MoO₂ is taken to have no magnetic order, and so has no spin here, whether or not r²SCAN would give it a moment.", "Nothing tests how far the two crystals would react in time, or whether this interface could be grown. Other faces, endings or oxygen contents can give very different values."], "caution": "Some of these results are doubtful; see the notes after them.", "substrate": {"formula": "CdSe", "space_group": "F-43m", "lattice_lengths_A": [6.111, 6.111, 6.111], "face": "(110)", "cells_in_the_ending": 1, "outer_planes_before_relaxing": "CdSe, CdSe at 2.2 Å", "on_the_relaxed_bare_face": "each element's outermost atom lies at a depth of 0.0 Å for Se and 0.7 Å for Cd", "hse06_gap_eV": 1.39, "r2scan_rvv10_gap_without_spin_orbit_coupling_eV": 1.01, "spin_orbit_coupling_included": true, "bare_ionisation_energy_eV": 6.18, "bare_electron_affinity_eV": 4.79}, "film": {"formula": "MoO2", "space_group": "P4_2/mnm", "lattice_lengths_A": [4.912, 4.912, 2.706], "face": "(100)", "cells_in_the_ending": 1, "outer_planes_before_relaxing": "O, Mo at 1.1 Å, O at 2.1 Å, O at 2.5 Å", "on_the_relaxed_bare_face": "each element's outermost atom lies at a depth of 0.0 Å for O and 1.2 Å for Mo", "note": "The lattice lengths are the unstrained crystal's, and the bare levels the strained film's.", "bare_work_function_eV": 4.84}, "fit": "8 cells of MoO₂(100) on 4 of CdSe(110), with [012] along [1-1-2], in 105.6 Å² and 208 atoms; the film is strained by +4.3% and −4.7% in the plane and +1.0% along its normal", "values": {"electron_barrier_eV": 0.24, "hole_barrier_eV": 1.15, "work_of_separation_J_per_m2": 0.59, "shortest_distance_across_A": 2.19, "interface_dipole_eV": -0.19}, "standard_errors": {"electron_barrier_eV": 0.2, "hole_barrier_eV": 0.2, "interface_dipole_eV": 0.2}, "definitions": {"electron_barrier_eV": "The substrate's conduction edge less the Fermi level.", "hole_barrier_eV": "The Fermi level less the substrate's valence edge.", "work_of_separation_J_per_m2": "The energy to part the interface into two relaxed slabs, with the film still strained.", "shortest_distance_across_A": "The shortest distance between an atom of the substrate and one of the film.", "interface_dipole_eV": "How far joining raises the film's levels against the substrate's, from where a common vacuum level puts them.", "standard_errors": "Rough allowances for tied endings, a field in a slab, charge in r²SCAN's bands or a semimetal's gap on the k-mesh. They aren't statistical, and leave out the method's own error."}, "search": ["the learned potential PET-MAD, with D3's dispersion, relaxed 32 placings, and has a work of separation of 0.33 J/m² for this one", "CdSe ends, before relaxing and in one cell of its face, in CdSe, CdSe at 2.2 Å", "MoO₂ ends, before relaxing and in one cell of its face, in O, Mo at 1.1 Å, O at 2.1 Å, O at 2.5 Å"], "other_endings": [], "bonding": "shortest distance across 2.19 Å (O–Cd, the film's atom first); contacts within 1.17 times their covalent radii and 0.7 Å of both atoms' shortest: O–Cd 3.8 per nm² at 2.19–2.29 Å, Mo–Se 2.8 per nm² at 2.69–2.81 Å", "structure": {"cell_A": [[4.321, 6.111, 0.0], [-12.963, 6.111, 0.0], [0.0, 0.0, 50.4]], "symbols": "Cd Se Cd Se Cd Se Cd Se Cd Se Cd Se Cd Se Cd Se Cd Se Cd Se Cd Se Cd Se Cd Se Cd Se Cd Se Cd Se Cd Se Cd Se Cd Se Cd Se Cd Se Cd Se Cd Se Cd Se Cd Se Cd Se Cd Se Cd Se Cd Se Cd Se Cd Se Cd Se Cd Se Cd Se Cd Se Cd Se Cd Se Cd Se Cd Se Cd Se Cd Se Cd Se Cd Se Cd Se O Mo O O Mo O O Mo O O Mo O O Mo O O Mo O O Mo O O Mo O O Mo O O Mo O O Mo O O Mo O O Mo O O Mo O O Mo O O Mo O O Mo O O Mo O O Mo O O Mo O O Mo O O Mo O O Mo O O Mo O O Mo O O Mo O O Mo O O Mo O O Mo O O Mo O O Mo O O Mo O O Mo O O Mo O O Mo O O Mo O O Mo O O Mo O O Mo O O Mo O", "substrate_atoms": 88, "positions_from_the_learned_potential_A": [[-8.64, 6.59, 8.21], [-6.48, 7.8, 7.48], [-6.48, 9.18, 9.7], [-8.64, 10.71, 9.87], [-8.64, 6.15, 12.03], [-6.48, 7.68, 11.94], [-6.48, 9.17, 14.13], [-8.64, 10.69, 14.13], [-8.64, 6.11, 16.29], [-6.48, 7.64, 16.29], [-6.48, 9.17, 18.45], [-8.64, 10.69, 18.45], [-8.64, 6.11, 20.61], [-6.48, 7.64, 20.61], [-6.48, 9.17, 22.77], [-8.64, 10.69, 22.77], [-8.51, 6.14, 24.88], [-6.42, 7.75, 24.97], [-6.45, 9.62, 26.88], [-8.71, 10.95, 26.99], [-8.59, 6.87, 28.74], [-6.47, 8.34, 29.11], [-4.32, 6.59, 8.21], [-2.15, 7.8, 7.48], [-6.48, 3.07, 9.7], [-8.64, 4.6, 9.87], [-4.32, 6.15, 12.03], [-2.16, 7.68, 11.94], [-6.48, 3.06, 14.13], [-8.64, 4.58, 14.13], [-4.32, 6.11, 16.29], [-2.16, 7.64, 16.29], [-6.48, 3.06, 18.45], [-8.64, 4.58, 18.45], [-4.32, 6.11, 20.61], [-2.16, 7.64, 20.61], [-6.48, 3.06, 22.77], [-8.64, 4.58, 22.77], [-4.33, 6.12, 24.89], [-2.24, 7.72, 25.06], [-2.19, 8.98, 27.49], [-8.46, 4.77, 27.15], [-4.75, 6.53, 28.48], [-2.06, 6.93, 29.26], [0.0, 0.48, 8.21], [-10.8, 7.8, 7.48], [2.17, 3.07, 9.7], [0.0, 4.6, 9.87], [0.01, 0.04, 12.03], [-10.8, 7.68, 11.94], [2.16, 3.06, 14.13], [-0.0, 4.58, 14.13], [0.0, 0.0, 16.29], [-10.8, 7.64, 16.29], [2.16, 3.06, 18.45], [-0.0, 4.58, 18.45], [0.0, 0.0, 20.61], [-10.8, 7.64, 20.61], [2.16, 3.06, 22.77], [-0.0, 4.58, 22.77], [-0.05, 0.18, 24.8], [-10.72, 7.63, 24.94], [-10.72, 9.23, 27.06], [-0.15, 4.16, 26.68], [0.07, 0.19, 29.17], [-10.88, 8.09, 29.45], [0.0, 6.59, 8.21], [-2.15, 1.69, 7.48], [-2.16, 3.07, 9.7], [-4.32, 4.6, 9.87], [0.01, 6.15, 12.03], [-2.16, 1.57, 11.94], [-2.16, 3.06, 14.13], [-4.32, 4.58, 14.13], [0.0, 6.11, 16.29], [-2.16, 1.53, 16.29], [-2.16, 3.06, 18.45], [-4.32, 4.58, 18.45], [-0.0, 6.11, 20.61], [-2.16, 1.53, 20.61], [-2.16, 3.06, 22.77], [-4.32, 4.58, 22.77], [-0.15, 6.14, 24.9], [-2.31, 1.53, 24.95], [-2.37, 2.84, 27.31], [-4.44, 4.47, 27.01], [0.07, 5.47, 28.84], [-2.44, 1.16, 29.33], [-6.57, 10.74, 42.92], [-8.0, 10.6, 41.65], [-5.87, 7.53, 40.84], [-7.72, 9.36, 40.29], [-6.1, 8.71, 39.21], [-7.17, 7.29, 38.25], [-6.37, 9.97, 37.8], [-8.0, 10.61, 36.76], [-5.87, 7.45, 35.82], [-7.75, 9.29, 35.21], [-5.97, 8.69, 34.38], [-7.18, 7.33, 33.32], [-6.32, 9.74, 32.71], [-7.93, 10.66, 31.98], [-5.46, 5.98, 30.62], [-9.27, 9.97, 42.92], [2.27, 3.73, 41.65], [-8.57, 6.77, 40.84], [-10.43, 8.6, 40.29], [-8.8, 7.95, 39.21], [-9.87, 6.53, 38.25], [-9.07, 9.21, 37.8], [2.26, 3.73, 36.76], [-8.55, 6.66, 35.73], [-10.42, 8.63, 35.33], [-8.94, 7.9, 34.27], [-9.91, 6.45, 33.16], [-9.09, 9.15, 32.63], [2.09, 3.67, 31.69], [-8.32, 5.92, 30.75], [-8.19, 5.39, 42.92], [-9.62, 5.25, 41.65], [-3.17, 8.29, 40.84], [-5.02, 10.13, 40.29], [-3.4, 9.48, 39.21], [-4.47, 8.06, 38.25], [-7.99, 4.63, 37.8], [-9.62, 5.26, 36.76], [-3.14, 8.2, 35.8], [-5.03, 10.14, 35.33], [-3.51, 9.36, 34.33], [-4.51, 7.83, 33.45], [-7.99, 4.57, 32.81], [-9.71, 5.14, 31.9], [-3.49, 8.29, 31.21], [-5.49, 6.15, 42.92], [-6.92, 6.02, 41.65], [-4.79, 2.95, 40.84], [-6.64, 4.78, 40.29], [-5.02, 4.13, 39.21], [-1.77, 8.82, 38.25], [-5.29, 5.39, 37.8], [-6.92, 6.03, 36.76], [-4.79, 2.85, 35.82], [-6.64, 4.67, 35.28], [-4.86, 4.11, 34.36], [-1.76, 8.81, 33.37], [-5.33, 5.29, 32.97], [-6.82, 6.01, 32.02], [-4.8, 3.09, 30.81], [-0.09, 7.68, 42.92], [-1.52, 7.55, 41.65], [0.62, 4.47, 40.84], [-1.24, 6.31, 40.29], [0.38, 5.66, 39.21], [-0.69, 4.24, 38.25], [0.11, 6.92, 37.8], [-1.52, 7.55, 36.76], [0.66, 4.41, 35.76], [-1.23, 6.26, 35.2], [0.54, 5.73, 34.27], [-0.66, 4.32, 33.38], [0.11, 6.87, 32.66], [-1.37, 7.81, 31.76], [0.52, 4.43, 30.73], [-2.79, 6.92, 42.92], [-4.22, 6.78, 41.65], [-2.09, 3.71, 40.84], [-3.94, 5.54, 40.29], [-2.32, 4.9, 39.21], [-3.39, 3.47, 38.25], [-2.59, 6.15, 37.8], [-4.22, 6.79, 36.76], [-2.06, 3.63, 35.76], [-3.92, 5.58, 35.33], [-2.45, 4.84, 34.28], [-3.39, 3.36, 33.26], [-2.67, 6.1, 32.64], [-4.26, 6.82, 31.83], [-1.93, 3.54, 30.94], [-1.71, 2.33, 42.92], [-3.14, 2.2, 41.65], [3.32, 5.24, 40.84], [1.46, 7.07, 40.29], [3.08, 6.42, 39.21], [2.02, 5.0, 38.25], [-1.51, 1.57, 37.8], [-3.14, 2.21, 36.76], [3.34, 5.15, 35.72], [1.48, 7.16, 35.28], [2.95, 6.39, 34.22], [2.0, 4.95, 33.12], [-1.47, 1.6, 32.6], [-3.28, 2.25, 31.67], [-9.38, 10.87, 30.76], [0.99, 3.1, 42.92], [-0.44, 2.96, 41.65], [-11.27, 6.0, 40.84], [-0.16, 1.72, 40.29], [-11.5, 7.19, 39.21], [-8.25, 11.88, 38.25], [1.19, 2.33, 37.8], [-0.44, 2.97, 36.76], [-11.23, 5.9, 35.76], [-0.16, 1.67, 35.21], [-11.38, 7.23, 34.32], [-8.22, 11.91, 33.3], [1.2, 2.29, 32.8], [-0.37, 3.2, 31.94], [-6.79, 11.27, 30.55]], "relaxed_positions_A": [[-8.64, 6.59, 8.21], [-6.48, 7.8, 7.48], [-6.48, 9.18, 9.7], [-8.64, 10.71, 9.87], [-8.64, 6.15, 12.03], [-6.48, 7.68, 11.94], [-6.48, 9.17, 14.13], [-8.64, 10.69, 14.13], [-8.64, 6.11, 16.29], [-6.48, 7.64, 16.29], [-6.48, 9.17, 18.45], [-8.64, 10.69, 18.45], [-8.64, 6.11, 20.61], [-6.48, 7.64, 20.61], [-6.48, 9.17, 22.77], [-8.64, 10.69, 22.77], [-8.52, 6.15, 24.87], [-6.42, 7.73, 24.95], [-6.49, 9.64, 26.83], [-8.74, 10.98, 27.0], [-8.59, 6.83, 28.68], [-6.54, 8.37, 29.07], [-4.32, 6.59, 8.21], [-2.15, 7.8, 7.48], [-6.48, 3.07, 9.7], [-8.64, 4.6, 9.87], [-4.32, 6.15, 12.03], [-2.16, 7.68, 11.94], [-6.48, 3.06, 14.13], [-8.64, 4.58, 14.13], [-4.32, 6.11, 16.29], [-2.16, 7.64, 16.29], [-6.48, 3.06, 18.45], [-8.64, 4.58, 18.45], [-4.32, 6.11, 20.61], [-2.16, 7.64, 20.61], [-6.48, 3.06, 22.77], [-8.64, 4.58, 22.77], [-4.32, 6.09, 24.91], [-2.24, 7.71, 25.05], [-2.19, 8.97, 27.48], [-8.48, 4.73, 27.09], [-4.78, 6.57, 28.5], [-2.08, 6.92, 29.23], [0.0, 0.48, 8.21], [-10.8, 7.8, 7.48], [2.17, 3.07, 9.7], [0.0, 4.6, 9.87], [0.01, 0.04, 12.03], [-10.8, 7.68, 11.94], [2.16, 3.06, 14.13], [0.0, 4.58, 14.13], [0.0, 0.0, 16.29], [-10.8, 7.64, 16.29], [2.16, 3.06, 18.45], [0.0, 4.58, 18.45], [0.0, 0.0, 20.61], [-10.8, 7.64, 20.61], [2.16, 3.06, 22.77], [0.0, 4.58, 22.77], [-0.08, 0.2, 24.8], [-10.73, 7.62, 24.95], [-10.72, 9.22, 27.08], [-0.15, 4.15, 26.69], [0.09, 0.14, 29.24], [-10.86, 8.06, 29.5], [0.0, 6.59, 8.21], [-2.15, 1.69, 7.48], [-2.16, 3.07, 9.7], [-4.32, 4.6, 9.87], [0.01, 6.15, 12.03], [-2.16, 1.57, 11.94], [-2.16, 3.06, 14.13], [-4.32, 4.58, 14.13], [0.0, 6.11, 16.29], [-2.16, 1.53, 16.29], [-2.16, 3.06, 18.45], [-4.32, 4.58, 18.45], [0.0, 6.11, 20.61], [-2.16, 1.53, 20.61], [-2.16, 3.06, 22.77], [-4.32, 4.58, 22.77], [-0.14, 6.13, 24.91], [-2.33, 1.56, 24.96], [-2.37, 2.85, 27.36], [-4.45, 4.47, 27.04], [0.04, 5.44, 28.88], [-2.45, 1.14, 29.34], [-6.52, 10.74, 42.93], [-7.95, 10.6, 41.66], [-5.82, 7.53, 40.85], [-7.68, 9.36, 40.3], [-6.05, 8.71, 39.22], [-7.12, 7.29, 38.26], [-6.32, 9.97, 37.81], [-7.95, 10.61, 36.77], [-5.79, 7.47, 35.82], [-7.69, 9.31, 35.21], [-5.93, 8.7, 34.35], [-7.17, 7.3, 33.31], [-6.21, 9.72, 32.62], [-7.89, 10.64, 32.03], [-5.42, 6.12, 30.63], [-9.22, 9.97, 42.93], [2.31, 3.72, 41.66], [-8.52, 6.76, 40.85], [-10.38, 8.6, 40.3], [-8.75, 7.95, 39.22], [-9.82, 6.53, 38.26], [-9.02, 9.21, 37.81], [2.31, 3.73, 36.77], [-8.51, 6.66, 35.74], [-10.37, 8.63, 35.33], [-8.91, 7.89, 34.26], [-9.84, 6.44, 33.19], [-9.07, 9.11, 32.61], [2.1, 3.62, 31.68], [-8.19, 5.73, 30.58], [-8.14, 5.39, 42.93], [-9.57, 5.25, 41.66], [-3.12, 8.29, 40.85], [-4.98, 10.12, 40.3], [-3.35, 9.48, 39.22], [-4.42, 8.06, 38.26], [-7.94, 4.62, 37.81], [-9.57, 5.26, 36.77], [-3.12, 8.2, 35.84], [-5.0, 10.14, 35.33], [-3.49, 9.33, 34.35], [-4.45, 7.77, 33.48], [-7.92, 4.5, 32.83], [-9.53, 5.15, 31.89], [-3.44, 8.37, 31.21], [-5.44, 6.15, 42.93], [-6.87, 6.02, 41.66], [-4.74, 2.94, 40.85], [-6.6, 4.78, 40.3], [-4.97, 4.13, 39.22], [-1.72, 8.82, 38.26], [-5.24, 5.39, 37.81], [-6.87, 6.02, 36.77], [-4.72, 2.87, 35.82], [-6.59, 4.68, 35.27], [-4.82, 4.12, 34.33], [-1.7, 8.77, 33.43], [-5.28, 5.25, 32.87], [-6.85, 5.96, 32.01], [-4.84, 3.11, 30.85], [-0.04, 7.68, 42.93], [-1.47, 7.54, 41.66], [0.66, 4.47, 40.85], [-1.2, 6.31, 40.3], [0.43, 5.66, 39.22], [-0.64, 4.24, 38.26], [0.16, 6.92, 37.81], [-1.47, 7.55, 36.77], [0.71, 4.41, 35.77], [-1.19, 6.26, 35.21], [0.58, 5.72, 34.25], [-0.63, 4.28, 33.39], [0.15, 6.85, 32.72], [-1.33, 7.81, 31.78], [0.56, 4.47, 30.78], [-2.74, 6.92, 42.93], [-4.17, 6.78, 41.66], [-2.04, 3.71, 40.85], [-3.9, 5.54, 40.3], [-2.27, 4.89, 39.22], [-3.34, 3.47, 38.26], [-2.54, 6.15, 37.81], [-4.17, 6.79, 36.77], [-2.04, 3.62, 35.77], [-3.9, 5.58, 35.32], [-2.42, 4.82, 34.26], [-3.35, 3.35, 33.26], [-2.62, 6.09, 32.62], [-4.18, 6.87, 31.82], [-1.92, 3.53, 30.94], [-1.66, 2.33, 42.93], [-3.09, 2.2, 41.66], [3.36, 5.24, 40.85], [1.5, 7.07, 40.3], [3.13, 6.42, 39.22], [2.06, 5.0, 38.26], [-1.46, 1.57, 37.81], [-3.09, 2.2, 36.77], [3.36, 5.14, 35.73], [1.51, 7.13, 35.29], [2.96, 6.37, 34.22], [2.05, 4.91, 33.16], [-1.49, 1.56, 32.61], [-3.27, 2.22, 31.67], [-9.33, 10.9, 30.83], [1.04, 3.1, 42.93], [-0.39, 2.96, 41.66], [-11.22, 6.0, 40.85], [-0.12, 1.72, 40.3], [-11.45, 7.19, 39.22], [-8.2, 11.88, 38.26], [1.24, 2.33, 37.81], [-0.39, 2.97, 36.77], [-11.18, 5.91, 35.78], [-0.12, 1.67, 35.23], [-11.31, 7.23, 34.31], [-8.19, 11.89, 33.34], [1.23, 2.28, 32.84], [-0.34, 3.17, 31.93], [-6.78, 11.24, 30.62]], "largest_force_eV_per_A": 0.076}, "notes_on_the_results": {"warnings": ["The Fermi level has reached r²SCAN's own conduction band, whose carriers hold it back, so the barriers are less sure. The edges are read just behind the relaxed atoms.", "The joined cell has rearranged, moving an atom of O in MoO₂ by 1.4 Å, and another search could end elsewhere.", "Alone, the slab of MoO₂ has rearranged, moving an atom of O by 1.2 Å. Its bare levels are that slab's, and the work is measured against it."]}, "run_times": ["structure search with the learned potential PET-MAD and D3 (208 atoms): 445 s on 16 vCPUs (AMD EPYC).", "r²SCAN+rVV10 potentials and edges of a bulk crystal in our DFT code (2 atoms): 6 s on 16 vCPUs (Intel Xeon).", "HSE06 band edges of a bulk crystal in our DFT code (2 atoms): 11 s on 16 vCPUs (Intel Xeon).", "r²SCAN+rVV10 relaxation of a slab in our DFT code, 3 runs (88 to 208 atoms): 62 to 1,857 s each on 16 vCPUs (AMD EPYC).", "r²SCAN+rVV10 single point of a slab in our DFT code, 3 runs (88 to 208 atoms): 75 to 519 s each on 16 vCPUs (AMD EPYC, Intel Xeon)."]}